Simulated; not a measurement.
{"property": "ideal shear strength", "host": "CoSi2", "host_structure": "fluorite-type", "load": "shear on (1 1 0) along [0 0 1]", "series": ["Ideal strengths of fluorite-type CoSi2", "The ideal strength of fluorite-type crystals in shear on (1 1 0) along [0 0 1]"], "definition": "The crystal's (1 1 0) planes, whose normal is z, are sheared evenly towards [0 0 1], which is x, with its atoms and the other five stresses relaxed. The ideal strength is the first peak of the true stress against the engineering strain, along a path that keeps the cell's periodicity and the symmetry that the load leaves. It is an upper bound for a crystal with no defects, and real ones usually fail far below it.", "method": "r²SCAN, PBEsol and RPBE each relaxed the crystal and followed its own path, in VASP 6.6.1 (a patched build), in a cell of 3 atoms with 4,096 k-points and Methfessel–Paxton smearing of 0.2 eV. All values are from plane waves to 600 eV and the PAW datasets Co_sv_GW and Si. Stresses were corrected for the basis's Pulay stress. An optimiser of ours relaxed whatever the load's symmetry leaves free, until what was left should change the stress by about 1% or 0.02 GPa, though a point, even the peak, can be some 6% high where the crystal is about to give way. The highest point was then nudged, within that symmetry, and relaxed again more tightly. A fall of under 2% or 0.12 GPa isn't counted as a peak. The peak is the highest calculated point, so its strain can be off by half a step, and its stress can be about 2% low. The runs had no spin, and at the highest stress a start from parallel moments found no lower state. r²SCAN's path was tested near its highest stress, and further back if it was unstable there. The test took the phonons by finite displacements (Phonopy), at the 8 wavevectors of a supercell of 24 atoms with 216 k-points, and long waves in every direction from the elastic constants under that stress. It misses instabilities at other wavevectors, and any that has healed by that strain. Wavevectors are in the conventional cell's reciprocal vectors. There is no spin–orbit coupling, zero-point motion or temperature.", "known_errors": "On the cases calculated so far, the main method missed its check against published measurements, most of them taken from abstracts or at second hand: a crystal's lowest limit in shear differed from the stress at an indenter's first pop-in by 38% (1.9 GPa) at the median of 22 crystals, and was the higher in 12, and the order was right in 83% of the pairs whose measurements differ by over 30%. In a sample of cases, a finer k-mesh with less smearing moved most peaks by under 1%, but several metals' by up to 7%. Where a curve pauses, the mesh can also decide whether that pause counts as the first peak, and so change the value severalfold. Single points in a second code, our DFT code, on the same structures gave most peak stresses within 2%, and all over 1 GPa within 6%. A metal's first slope is less certain than its peak. ", "doubts": ["Some of these results are doubtful; see the notes after them."], "peak_stress_GPa": {"r2SCAN": 24.4, "PBEsol": 20.1, "RPBE": 18.5}, "agreement": "The methods span 5.9 GPa, or 28% of their mean size.", "strain_at_the_peak_percent": {"r2SCAN": 35.0, "PBEsol": 33.2, "RPBE": 33.6}, "how_the_path_ends": {"r2SCAN, PBEsol and RPBE": "The stress passes through a smooth peak."}, "earlier_instability": "In r²SCAN the path becomes unstable at about 11.2% strain and 8.67 GPa, which is 36% of its highest stress, by a soft phonon at q = (0.5, 0.5, -0.5). Beyond that the crystal would leave this path. It may fail there, or turn into a less symmetric form that carries more, which wasn't followed.", "peak_stress_over_modulus_under_this_load_r2SCAN": 0.234, "unstrained_crystal": {"space_group": "Fm-3m (225)", "conventional_cell_to_which_the_indices_refer": {"r2SCAN": {"a_ang": 5.313}, "PBEsol": {"a_ang": 5.315}, "RPBE": {"a_ang": 5.386}}, "modulus_under_this_load_from_the_elastic_constants_r2SCAN_GPa": 104, "the_same_from_a_parabola_through_the_path's_first_three_points_r2SCAN_GPa": 101, "structure_r2SCAN": {"cell_ang": [[2.656, -1.878, 1.878], [2.656, 1.878, 1.878], [0.0, 0.0, 3.757]], "atoms_ang": ["Co 0.000 0.000 0.000", "Si 1.328 0.000 1.878", "Si 3.985 0.000 5.635"]}}, "path_r2SCAN": {"columns": ["strain_percent", "stress_GPa", "energy_meV_per_atom", "volume_change_percent", "strain_along_z_percent", "the_Si–Si_bond_that_stretches_most_ang"], "rows": ["0.0 | 0.0 | 0.0 | 0.0 | 0.0 | 2.656", "1.4 | 1.41 | 0.8 | 0.0 | 0.0 | 2.673", "3.5 | 3.51 | 4.8 | 0.0 | 0.2 | 2.702", "7.0 | 6.47 | 18.7 | 0.1 | 0.9 | 2.759", "10.5 | 8.46 | 39.4 | 0.2 | 1.7 | 2.825", "14.0 | 9.45 | 64.1 | 0.5 | 2.7 | 2.896", "14.9 | 9.44 | 70.4 | 0.6 | 3.0 | 2.914", "15.8 | 9.43 | 76.7 | 0.7 | 3.2 | 2.93", "16.6 | 9.69 | 83.1 | 0.8 | 3.4 | 2.946", "17.5 | 10.4 | 89.9 | 0.8 | 3.6 | 2.96", "21.0 | 13.8 | 123.2 | 0.9 | 3.9 | 3.011", "24.5 | 17.0 | 165.9 | 0.9 | 4.4 | 3.065", "28.0 | 20.1 | 217.5 | 1.0 | 4.8 | 3.119", "31.5 | 22.8 | 278.4 | 0.9 | 5.2 | 3.177", "35.0 | 24.4 | 348.2 | 0.7 | 5.5 | 3.247", "38.5 | 23.9 | 425.5 | 0.1 | 5.4 | 3.339", "42.0 | -3.85 | 439.4 | -5.9 | 0.7 | 3.894"]}, "tests_of_stability_r2SCAN": {"columns": ["strain_percent", "lowest_phonon", "stiffness_of_the_softest_long_wave_GPa"], "rows": ["10.5 | 0.78 THz at q = (0.5, 0.5, -0.5) | 17.4", "14.0 | 1.51i THz at q = (0.5, 0.5, -0.5) | 7.8", "14.9 | 1.57i THz at q = (0.5, 0.5, -0.5) | -1.4", "17.5 | 1.91i THz at q = (0.5, 0.5, -0.5) | 2.4", "35.0 | 2.83i THz at q = (0.5, 0.5, -0.5) | -33.2"]}, "path_PBEsol_strain_percent_and_stress_GPa": "0.0 0.0; 1.4 1.34; 3.5 3.28; 7.0 6.0; 10.5 7.86; 14.0 8.7; 15.8 8.98; 17.5 9.76; 21.0 12.7; 24.5 15.7; 28.0 18.3; 31.5 20.0; 33.2 20.1; 35.0 20.0; 38.5 -6.0", "path_RPBE_strain_percent_and_stress_GPa": "0.0 0.0; 1.4 1.2; 3.5 2.94; 7.0 5.3; 10.5 6.7; 12.2 6.82; 14.0 7.03; 14.9 7.12; 15.8 7.34; 17.5 8.57; 21.0 11.4; 24.5 14.1; 28.0 16.6; 31.5 18.4; 33.6 18.5; 35.0 18.5; 36.8 18.0; 38.5 16.7", "at_the_highest_stress_r2SCAN": {"space_group": "C2/m (12)", "stresses_xx_yy_zz_yz_xz_xy_GPa_tension_positive": [0.01, 0.0, 0.01, 0.0, 24.4, 0.0], "bonds_in_the_cell_with_their_lengths_unstrained_and_here_ang": ["2 Si–Si: 2.66 to 3.25", "2 Co–Si: 2.30 to 2.52", "4 Co–Si: 2.30 to 2.33", "2 Co–Si: 2.30 to 2.30", "1 Si–Si: 2.66 to 2.62", "2 Si–Si: 2.66 to 2.49", "1 Si–Si: 2.66 to 2.42"], "structure": {"cell_ang": [[3.125, -1.93, 1.982], [3.125, 1.93, 1.982], [1.315, 0.0, 3.965]], "atoms_ang": ["Co 0.000 0.000 0.000", "Si 1.839 0.000 1.725", "Si 5.725 0.000 6.204"]}}, "notes_on_the_results": {"doubts": ["In r²SCAN the structure changes abruptly, or the stress dips, just past 14.0% strain and 9.45 GPa, so its highest stress may be another form's."]}, "run_times": ["r²SCAN relaxation of the crystal, in VASP (3 atoms): 308 s on 16 vCPUs (AMD EPYC).", "r²SCAN relaxations along the path, in VASP, 5 runs (3 atoms): 1,221 to 3,163 s each on 16 vCPUs (AMD EPYC, Intel Xeon).", "r²SCAN single point at the peak, and a trial of moments, in VASP (3 atoms): 1,075 s on 16 vCPUs (AMD EPYC).", "r²SCAN phonons and stiffness of the unstrained crystal, in VASP (24 atoms): 2,444 s on 32 vCPUs (AMD EPYC).", "r²SCAN phonons and stiffness of the strained crystal, in VASP, 5 runs (24 atoms): 6,158 to 10,348 s each on 32 vCPUs (AMD EPYC, Intel Xeon).", "PBEsol relaxation of the crystal, in VASP (3 atoms): 21 s on 16 vCPUs (AMD EPYC).", "PBEsol relaxations along the path, in VASP, 3 runs (3 atoms): 72 to 1,210 s each on 16 vCPUs (AMD EPYC).", "RPBE relaxation of the crystal, in VASP (3 atoms): 29 s on 16 vCPUs (AMD EPYC).", "RPBE relaxations along the path, in VASP, 3 runs (3 atoms): 156 to 1,285 s each on 16 vCPUs (AMD EPYC)."]}